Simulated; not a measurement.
{"series": "On Fe(110) with an adatom, one Fe atom takes 2 Cl and then one PMe₃ after another", "what_changes": "their number", "about": "These values are gathered from the members' own records, and the series may have further members that aren't given here. A pair of members is compared in the methods that have both. The methods disagree on it if two put it in opposite orders, each by more than any stated margin, and it's otherwise too close to tell if one is within that margin. Signs are counted likewise. A percentage is null where the mean size is within the margin. Agreement between methods doesn't show that they're right.", "quantities": [{"quantity": "the energy of the whole removal from this site, in eV", "methods_and_checks": ["A model of a step in thermal atomic layer etching. Materials and reagents are varied systematically, so this pair needn't be a known or workable etch. Each value is the energy of its equation's right side less the left, so a large positive one is a very unfavourable step. What isn't in square brackets is a gas. Each gas is the one written molecule, though some would condense or form dimers, as those of Al and Ga do strongly. Plane-wave PAW DFT, with no zero-point terms. Learned potentials proposed the structures, r²SCAN+rVV10 converged them, and any other method is a single point on those. RPBE has no dispersion term, so can put a state that dispersion binds, as it does a large adsorbed molecule, far too high. This sort of step hasn't been checked against measurements on surfaces."], "members": [{"member": "1", "note": "[surface] + 2 HCl + PMe₃ → [flat surface] + FeCl₂(PMe₃) + H₂. Its own record lists a doubt.", "r²SCAN+rVV10": -1.51, "rev-vdW-DF2": -1.19, "RPBE": -1.31}, {"member": "2", "note": "[surface] + 2 HCl + 2 PMe₃ → [flat surface] + FeCl₂(PMe₃)₂ + H₂. Its own record lists a doubt.", "r²SCAN+rVV10": -2.8, "rev-vdW-DF2": -2.43, "RPBE": -2.08}], "agreement": {"margin": 0.03, "all methods but RPBE": {"on_each_member's_sign": {"agree": 2, "disagree": 0}, "on_each_pair's_order": {"agree": 1, "disagree": 0}}, "all methods": {"on_each_member's_sign": {"agree": 2, "disagree": 0}, "on_each_pair's_order": {"agree": 1, "disagree": 0}}, "rev-vdW-DF2 against r²SCAN+rVV10": {"on_each_member's_sign": {"agree": 2, "disagree": 0}, "on_each_pair's_order": {"agree": 1, "disagree": 0}, "mean_difference": 0.345, "mean_absolute_difference_as_percent_of_the_mean_size": 16.0, "mean_absolute_difference_in_changes_between_members_as_percent_of_their_mean_size": 3.9}, "RPBE against r²SCAN+rVV10": {"on_each_member's_sign": {"agree": 2, "disagree": 0}, "on_each_pair's_order": {"agree": 1, "disagree": 0}, "mean_difference": 0.46, "mean_absolute_difference_as_percent_of_the_mean_size": 21.3, "mean_absolute_difference_in_changes_between_members_as_percent_of_their_mean_size": 40.3}}}, {"quantity": "the energy of the whole removal from the bulk crystal, in eV", "methods_and_checks": ["A model of a step in thermal atomic layer etching. Materials and reagents are varied systematically, so this pair needn't be a known or workable etch. Each value is the energy of its equation's right side less the left, so a large positive one is a very unfavourable step. What isn't in square brackets is a gas. Each gas is the one written molecule, though some would condense or form dimers, as those of Al and Ga do strongly. Plane-wave PAW DFT, with no zero-point terms. Learned potentials proposed the structures, r²SCAN+rVV10 converged them, and any other method is a single point on those. RPBE has no dispersion term, so can put a state that dispersion binds, as it does a large adsorbed molecule, far too high. This sort of step hasn't been checked against measurements on surfaces."], "members": [{"member": "1", "note": "[Fe's share of the crystal] + 2 HCl + PMe₃ → FeCl₂(PMe₃) + H₂. Its own record lists a doubt.", "r²SCAN+rVV10": -0.92, "rev-vdW-DF2": -0.35, "RPBE": -0.62}, {"member": "2", "note": "[Fe's share of the crystal] + 2 HCl + 2 PMe₃ → FeCl₂(PMe₃)₂ + H₂. Its own record lists a doubt.", "r²SCAN+rVV10": -2.21, "rev-vdW-DF2": -1.59, "RPBE": -1.4}], "agreement": {"margin": 0.03, "all methods but RPBE": {"on_each_member's_sign": {"agree": 2, "disagree": 0}, "on_each_pair's_order": {"agree": 1, "disagree": 0}}, "all methods": {"on_each_member's_sign": {"agree": 2, "disagree": 0}, "on_each_pair's_order": {"agree": 1, "disagree": 0}}, "rev-vdW-DF2 against r²SCAN+rVV10": {"on_each_member's_sign": {"agree": 2, "disagree": 0}, "on_each_pair's_order": {"agree": 1, "disagree": 0}, "mean_difference": 0.595, "mean_absolute_difference_as_percent_of_the_mean_size": 38.0, "mean_absolute_difference_in_changes_between_members_as_percent_of_their_mean_size": 3.9}, "RPBE against r²SCAN+rVV10": {"on_each_member's_sign": {"agree": 2, "disagree": 0}, "on_each_pair's_order": {"agree": 1, "disagree": 0}, "mean_difference": 0.555, "mean_absolute_difference_as_percent_of_the_mean_size": 35.5, "mean_absolute_difference_in_changes_between_members_as_percent_of_their_mean_size": 39.5}}}]}